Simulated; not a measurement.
{"title": "B dissolved in Ni₃Al, between its sites and at its vacancies", "series": ["B in intermetallic compounds, at vacancies", "B in intermetallic compounds, between the sites", "Light impurities in Ni₃Al, at Al vacancies", "Light impurities in Ni₃Al, at Ni vacancies", "Light impurities in Ni₃Al, between the sites"], "method": "Plane-wave PAW DFT in VASP 6.6.1, in a neutral periodic cell of the ideal crystal, of fixed size, with no spin–orbit coupling. The supercells have no spin, though PBEsol tested the guest's main structures for a moment. The learned potentials PET-MAD-S 1.6 and PET-OMat-S 1.0 proposed structures and shaped the optimiser's steps, and give none of the values. r²SCAN relaxed them with quicker settings: a coarse 2×2×2 k-mesh, a smearing of 0.2 eV, a cutoff of 400 eV, and softer PAW datasets, some with fewer semicore shells. Those also gave the guest's force constants, by central differences with the host held still. Its final energies are single points at 500 eV, with the recommended or harder datasets, on a 6×6×6 mesh in the coarse mesh's density (Harris's energy), extrapolated from a smearing of 0.1 eV to none. For those each structure was given any symmetry that it had within 0.1 Å, and stretched to those datasets' lattice, which was relaxed at 800 eV. r²SCAN+rVV10, PBEsol and RPBE gave single points at those structures on the coarse mesh, stretched to each one's own lattice (for r²SCAN+rVV10 only to first order, by the pressure), and take r²SCAN's correction for the mesh and its force constants. Each relaxed its own gases and elements.", "search": "Each potential relaxed the guest from starts all over the crystal and within 2.8 Å of each vacancy, and shook the lowest forms. Forms with a neighbour of another element in the vacancy, and the guest at that neighbour's site, were also sought. r²SCAN screened the unlike low ones by single points, and relaxed the likeliest. A lower form can be missed, and the guest meets no other defect or guest. Twenty random cases were searched again, harder and from another seed but with the same potentials. They gave no lower interstitial, and one trap that was 0.04 eV lower. ", "definitions": "A solution energy is that of putting one guest atom in the crystal, in the lowest form found, and is positive where that costs energy. It's static unless it has the zero-point energies, of the guest and the gas alone. At a vacancy the guest may take the empty site or lie beside it, and the removed atom joins its own pure element (face-centred cubic Al; face-centred cubic Ni), so those energies are lower in a crystal that is poor in that element, and the sites are not for one equilibrium. A binding energy is that gained when an interstitial guest meets a vacancy that is already there. A solubility is the guests per host atom in equilibrium with 1 bar of each named gas, for an ideal gas and guests that don't meet. Above about −2 it only says how far the guest's activity must fall for the solution to be dilute, and any compound that the guest forms with the host would cap it. Values at a temperature count the guest's own harmonic vibrations and its equivalent places, but not the host's vibrations, expansion, melting or changes of phase, which can be worth a decade or two. A relaxation volume is the defect's swelling of the crystal at a fixed shape: the rise in the cell's pressure times its volume, over the bulk modulus for an even scaling of the perfect crystal. A free crystal's can differ much where the crystal is anisotropic or its atoms shift under pressure, and a small one even in sign. The strain energy is roughly what the even swelling would release, and hasn't been taken off.", "known_errors": "We found no sound measurement for this sort of guest and host, so these values are unchecked. In tests, a still finer mesh moved solution and binding energies by up to 0.07 eV (6%) in eight cases, harder datasets at 600 eV by up to 0.04 eV (1%) in six, and a self-consistent density moved five solution energies by up to 0.03 eV (1%). Seventeen metals' vacancies were within 3% of a second program's. The fine mesh's own correction can be 0.6 eV (20 to 60%), so the other methods, which borrow it, aren't wholly independent. The cell's size wasn't tested. Relaxation volumes come from the coarse mesh, and were up to 12% off for five interstitials, and probably about 20% for copper's vacancy, though one doubtful test gave 50%.", "doubts": ["With spin, r²SCAN makes this crystal ferromagnetic. These runs leave that out."], "host": {"name": "Ni₃Al", "structure": "Cu₃Au type", "space_group": "Pm-3m (221)", "r²SCAN lattice constants, Å": [3.523, 3.523, 3.523], "r²SCAN bulk modulus, under a uniform stretch with no relaxation, GPa": 203, "supercell": "108 sites, about 11 Å or more from their images", "formation energy, eV per atom": {"r²SCAN": -0.42, "r²SCAN+rVV10": -0.41, "PBEsol": -0.45, "RPBE": -0.42}, "r²SCAN mean Bader charges, e": {"Ni": -0.68, "Al": 2.03}}, "forms": {"as an interstitial": {"solution energy, eV": {"from α-rhombohedral B": {"static": {"r²SCAN": -0.86, "r²SCAN+rVV10": -0.84, "PBEsol": -1.0, "RPBE": -0.86}}, "from B₂H₆, leaving H₂": {"static": {"r²SCAN": -0.73, "r²SCAN+rVV10": -0.8, "PBEsol": -0.95, "RPBE": -0.73}, "with zero-point energies": {"r²SCAN": -1.04, "r²SCAN+rVV10": -1.11, "PBEsol": -1.25, "RPBE": -1.02}}}, "agreement": "r²SCAN, r²SCAN+rVV10, PBEsol and RPBE put the static solution energy from α-rhombohedral B from -1.00 to -0.84 eV, a spread of 19% of r²SCAN's value.", "log₁₀ of the solubility in this form": {"under B₂H₆ and H₂": {"100 °C": {"r²SCAN": 16.8, "r²SCAN+rVV10": 17.7, "PBEsol": 19.5, "RPBE": 16.5}, "400 °C": {"r²SCAN": 11.2, "r²SCAN+rVV10": 11.8, "PBEsol": 12.7, "RPBE": 11.1}, "800 °C": {"r²SCAN": 8.8, "r²SCAN+rVV10": 9.1, "PBEsol": 9.7, "RPBE": 8.7}}}, "r²SCAN's lowest form": {"form": "The guest lies 1.76 Å from the nearest site, which is one of Ni.", "guest's nearest atoms' distances, Å": {"Ni": [1.88, 1.88, 1.88, 1.88, 1.88, 1.88]}, "guest's Bader charge, e": -0.12, "guest's Bader volume, Å³": 6.1, "quanta of the guest's vibrations, meV": [87, 87, 87], "relaxation volume, Å³": 8.5, "strain energy of the fixed cell, eV": 0.04, "atoms around the guest (x y z from it, Å)": "Ni 0.00 0.00 -1.88; Ni 0.00 -1.88 0.00; Ni -1.88 0.00 0.00; Ni 1.88 0.00 0.00; Ni 0.00 1.88 0.00; Ni 0.00 0.00 1.88; Al -1.78 -1.78 -1.78; Al 1.78 -1.78 -1.78; Al -1.78 1.78 -1.78; Al 1.78 1.78 -1.78; Al -1.78 -1.78 1.78; Al 1.78 -1.78 1.78; Al -1.78 1.78 1.78; Al 1.78 1.78 1.78"}}, "at the Al vacancy": {"lone vacancy's formation energy, eV": {"r²SCAN": 3.87, "r²SCAN+rVV10": 3.95, "PBEsol": 4.01, "RPBE": 3.52}, "solution energy, with the making of the vacancy, eV": {"from α-rhombohedral B": {"static": {"r²SCAN": 2.5, "r²SCAN+rVV10": 2.49, "PBEsol": 2.39, "RPBE": 2.41}}, "from B₂H₆, leaving H₂": {"static": {"r²SCAN": 2.62, "r²SCAN+rVV10": 2.52, "PBEsol": 2.45, "RPBE": 2.55}, "with zero-point energies": {"r²SCAN": 2.24, "r²SCAN+rVV10": 2.13, "PBEsol": 2.07, "RPBE": 2.17}}}, "binding energy, eV": {"static": {"r²SCAN": 0.51, "r²SCAN+rVV10": 0.63, "PBEsol": 0.62, "RPBE": 0.25}, "with zero-point energies": {"r²SCAN": 0.58, "r²SCAN+rVV10": 0.71, "PBEsol": 0.7, "RPBE": 0.33}}, "agreement": "r²SCAN, r²SCAN+rVV10, PBEsol and RPBE put the static binding energy from 0.25 to 0.63 eV, a spread of 75% of r²SCAN's value.", "log₁₀ of the vacancies per host atom that would trap half of the guests": {"100 °C": {"r²SCAN": -9.7, "r²SCAN+rVV10": -11.3, "PBEsol": -11.2, "RPBE": -6.2}, "400 °C": {"r²SCAN": -6.4, "r²SCAN+rVV10": -7.4, "PBEsol": -7.3, "RPBE": -4.5}, "800 °C": {"r²SCAN": -5.0, "r²SCAN+rVV10": -5.5, "PBEsol": -5.5, "RPBE": -3.8}}, "in r²SCAN": {"form": "The guest is on a site of Al, 0.6 Å from its centre.", "guest's nearest atoms' distances, Å": {"Ni": [2.08, 2.08, 2.08, 2.08, 2.4, 2.4, 2.4, 2.4]}, "guest's Bader charge, e": -0.12, "guest's Bader volume, Å³": 8.7, "quanta of the guest's vibrations, meV": [33, 37, 37], "relaxation volume, Å³": -4.6, "strain energy of the fixed cell, eV": 0.01, "atoms around the guest (x y z from it, Å)": "Ni 1.73 0.00 1.17; Ni -1.73 0.00 1.17; Ni 0.00 1.73 1.17; Ni 0.00 -1.73 1.17; Ni 1.64 1.64 -0.61; Ni -1.64 1.64 -0.61; Ni 1.64 -1.64 -0.61; Ni -1.64 -1.64 -0.61; Ni 1.73 0.00 -2.39; Ni -1.73 0.00 -2.39; Ni 0.00 1.73 -2.39; Ni 0.00 -1.73 -2.39; Al 0.00 0.00 2.97"}}, "at the Ni vacancy": {"lone vacancy's formation energy, eV": {"r²SCAN": 1.69, "r²SCAN+rVV10": 1.77, "PBEsol": 1.75, "RPBE": 1.5}, "solution energy, with the making of the vacancy, eV": {"from α-rhombohedral B": {"static": {"r²SCAN": 0.39, "r²SCAN+rVV10": 0.44, "PBEsol": 0.35, "RPBE": 0.38}}, "from B₂H₆, leaving H₂": {"static": {"r²SCAN": 0.52, "r²SCAN+rVV10": 0.47, "PBEsol": 0.4, "RPBE": 0.52}, "with zero-point energies": {"r²SCAN": 0.18, "r²SCAN+rVV10": 0.14, "PBEsol": 0.08, "RPBE": 0.19}}}, "binding energy, eV": {"static": {"r²SCAN": 0.44, "r²SCAN+rVV10": 0.5, "PBEsol": 0.4, "RPBE": 0.26}, "with zero-point energies": {"r²SCAN": 0.47, "r²SCAN+rVV10": 0.52, "PBEsol": 0.42, "RPBE": 0.28}}, "agreement": "r²SCAN, r²SCAN+rVV10, PBEsol and RPBE put the static binding energy from 0.26 to 0.50 eV, a spread of 55% of r²SCAN's value.", "log₁₀ of the vacancies per host atom that would trap half of the guests": {"100 °C": {"r²SCAN": -7.4, "r²SCAN+rVV10": -8.1, "PBEsol": -6.7, "RPBE": -4.8}, "400 °C": {"r²SCAN": -4.6, "r²SCAN+rVV10": -5.0, "PBEsol": -4.3, "RPBE": -3.2}, "800 °C": {"r²SCAN": -3.4, "r²SCAN+rVV10": -3.6, "PBEsol": -3.1, "RPBE": -2.5}}, "in r²SCAN": {"form": "The guest lies 1.38 Å from the nearest site, which is one of Ni. Site with no atom of its own within 0.7 Å: Ni (1.4 Å from the guest).", "guest's nearest atoms' distances, Å": {"Ni": [1.89, 1.89, 1.89, 1.89, 2.13]}, "guest's Bader charge, e": -0.13, "guest's Bader volume, Å³": 8.3, "quanta of the guest's vibrations, meV": [40, 85, 85], "relaxation volume, Å³": 2.1, "strain energy of the fixed cell, eV": 0.0, "atoms around the guest (x y z from it, Å)": "Ni 0.00 -1.85 -0.40; Ni -1.85 0.00 -0.40; Ni 1.85 0.00 -0.40; Ni 0.00 1.85 -0.40; Ni 0.00 0.00 -2.13; Al -1.73 -1.73 1.38; Al 1.73 -1.73 1.38; Al -1.73 1.73 1.38; Al 1.73 1.73 1.38; Al -1.78 -1.78 -2.17; Al 1.78 -1.78 -2.17; Al -1.78 1.78 -2.17; Al 1.78 1.78 -2.17"}}}, "run_times": ["a perfect crystal, relaxed in r²SCAN in VASP, 5 runs (1 to 12 atoms): 50 to 417 s each on 32 vCPUs (AMD EPYC, Intel Xeon).", "a perfect crystal, relaxed in PBEsol in VASP, 4 runs (1 to 12 atoms): 27 to 209 s each on 32 vCPUs (AMD EPYC, Intel Xeon).", "a perfect crystal, relaxed in RPBE in VASP, 4 runs (1 to 12 atoms): 27 to 324 s each on 32 vCPUs (AMD EPYC, Intel Xeon).", "a perfect crystal, relaxed in r²SCAN+rVV10 in VASP, 4 runs (1 to 12 atoms): 52 to 400 s each on 32 vCPUs (AMD EPYC, Intel Xeon).", "a reference gas, relaxed in r²SCAN in VASP, with its vibrations, 2 runs (2 to 8 atoms): 197 to 926 s each on 16 vCPUs (AMD EPYC).", "a reference gas, relaxed in PBEsol in VASP, with its vibrations, 2 runs (2 to 8 atoms): 195 to 347 s each on 16 vCPUs (AMD EPYC).", "a reference gas, relaxed in RPBE in VASP, with its vibrations, 2 runs (2 to 8 atoms): 90 to 338 s each on 16 vCPUs (AMD EPYC).", "a reference gas, relaxed in r²SCAN+rVV10 in VASP, with its vibrations, 2 runs (2 to 8 atoms): 550 to 2,376 s each on 16 vCPUs (AMD EPYC).", "single points in r²SCAN and r²SCAN+rVV10 in VASP, with Bader charges by critic2, and r²SCAN's levels on the fine mesh, 7 runs (107 to 109 atoms): 1,655 to 3,077 s each on 32 vCPUs (AMD EPYC, Intel Xeon).", "a PBEsol single point in VASP, on the coarse mesh, 7 runs (107 to 109 atoms): 424 to 667 s each on 16 vCPUs (AMD EPYC, Intel Xeon).", "a RPBE single point in VASP, on the coarse mesh, 7 runs (107 to 109 atoms): 549 to 884 s each on 16 vCPUs (AMD EPYC, Intel Xeon).", "a search for forms and paths with the learned potential PET-MAD-S 1.6, which only proposes structures (109 atoms): 609 s on 8 vCPUs (Intel Xeon).", "a search for forms and paths with the learned potential PET-OMat-S 1.0, which only proposes structures (109 atoms): 457 s on 8 vCPUs (AMD EPYC).", "the choice of the next runs, with any further paths from the learned potential PET-MAD-S 1.6, 3 runs: 2 to 4 s each on 4 vCPUs (AMD EPYC, Intel Xeon).", "a r²SCAN single point in VASP, to screen a proposed structure, 19 runs (107 to 109 atoms): 652 to 2,179 s each on 16 vCPUs (AMD EPYC, Intel Xeon).", "a r²SCAN relaxation in VASP, with the guest's force constants, 5 runs (108 to 109 atoms): 1,161 to 5,043 s each on 32 vCPUs (AMD EPYC, Intel Xeon).", "a r²SCAN search for a saddle in VASP, with the guest's force constants and a descent to its ends (109 atoms): 3,563 s on 32 vCPUs (Intel Xeon).", "PBEsol single points in VASP, with and without spin, 4 runs (108 to 109 atoms): 1,450 to 2,202 s each on 16 vCPUs (AMD EPYC).", "a search for single sites' forms with the learned potential PET-MAD-S 1.6, which only proposes structures, 2 runs (107 atoms): 252 to 267 s each on 4 vCPUs (AMD EPYC).", "a search for single sites' forms with the learned potential PET-OMat-S 1.0, which only proposes structures, 2 runs (107 atoms): 87 to 129 s each on 4 vCPUs (AMD EPYC).", "a r²SCAN relaxation in VASP, 3 runs (107 atoms): 808 to 8,146 s each on 32 vCPUs (AMD EPYC, Intel Xeon).", "a search for the guest's forms at a vacancy with the learned potential PET-MAD-S 1.6, which only proposes structures, 4 runs (108 atoms): 128 to 335 s each on 8 vCPUs (AMD EPYC, Intel Xeon).", "a search for the guest's forms at a vacancy with the learned potential PET-OMat-S 1.0, which only proposes structures, 2 runs (108 atoms): 113 to 131 s each on 8 vCPUs (AMD EPYC, Intel Xeon)."]}